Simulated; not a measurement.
{"material": "Fm-3m PtIn₂(110) on F-43m YPtSb(110)", "family": "metals on semiconductors and insulators", "design": {"substrate": "YPtSb", "film": "PtIn2", "fit": 1}, "method": "One abrupt interface between two stoichiometric slabs in vacuum, at 0 K, with the film strained to the substrate. Indices are on the axes of each space group's standard setting. Each crystal was relaxed beforehand in r²SCAN+rVV10 in VASP. The learned potential PET-MAD ranked its faces and endings, and with D3 chose the arrangement, and but for magnetic metals and some other magnets set the film's thinning and inner displacements and each slab's far face, which DFT holds as they are. r²SCAN+rVV10 in our DFT code (PAW, 480 eV, dipole correction) relaxed up to 6 Å on each side of the interface, and the same atoms of each slab alone, for up to three pairs of endings. The values are those of the pair with the highest work of separation less the cost of its two cuts, which is the potential's less what the bare slabs gain in DFT. Band edges are those of the unstrained bulk crystals in HSE06, plus any spin–orbit shift from r²SCAN in VASP, lined up by the atoms' potentials in each slab's middle, and followed to the interface along any field there.", "check_against_measurements": {"summary": "The barriers were compared with published measurements on 249 pairs, whatever face was measured and with a pair's two barriers related by its measured gap, and were 0.45 eV off for electrons and 0.53 for holes (root mean square), with the largest misses on wide gaps. Their differences between two substrates under one metal beat predicting none, though for electrons only narrowly without the gaps of over 5 eV, but those between two metals on one substrate didn't: they were 0.44 eV off against 0.38, though 70% of those measured at 0.2 eV or more had the right sign. The works were compared with those of 62 pairs, mostly from liquid drops on ceramics or glass and then raised by 28% (the median by which the solid metals' calculated surface energies exceed their liquids' measured surface tensions), and were 0.76 J/m² too high on average, most of all on nitrides, SiC and diamond, and their differences were worse than predicting none (1.04 against 0.54 J/m²). The dipole is unchecked. Where two metals' barriers were calculated to differ by 0.65 eV or more, the measured difference was typically a third of that, so a ranking of metals is the calculation's, and may not hold in real contacts. The 25 electron barriers that were calculated at 0.6 eV or less, with 1.5 eV or more for holes, were 0.5 eV too low on average. About a fifth of the library was added after this comparison: most of its magnets, ordered alloys and semimetals, every crystal of over 24 atoms, and those with Pr, Nd or a noble gas. Eleven electron barriers with those metals, seven of them Cr's, were then 0.77 eV off, or 0.43 without Cr on BN, which was 2.2 eV too low. Three more were stopped unfinished.", "properties": {"electron barrier": {"bar": "missed, with an error in a change of substrate of 0.63 eV, against a bar of 0.40 and 1.31 for predicting no change", "least_change_taken_as_resolved": "0.65 eV"}, "hole barrier": {"bar": "missed, with an error in a change of substrate of 0.80 eV, against a bar of 0.40 and 1.71 for predicting no change", "least_change_taken_as_resolved": "0.8 eV"}}, "failed": {"a barrier's change between two metals on one substrate": "an error of 0.44 eV, against a bar of 0.40 and 0.38 for predicting no change", "work of separation": "an error in a change of 1.04 J/m², against a bar of 0.45 and 0.54 for predicting no change"}}, "known_limit": "Against measurements of liquid metals on crystals with a gap, this method's works of separation did worse than predicting no change. They are those of ideal, clean faces, and can be many times the measured ones, above all on diamond, SiC and nitrides. Our DFT code often warns that a k-mesh, which is shifted off Γ, lacks the crystal's symmetry. For 107 bulk crystals with that warning, the HSE06 gaps were within 0.1 eV of VASP's. Its effect on the slabs is untested.", "warnings": ["Nothing tests how far the two crystals would react in time, or whether this interface could be grown. Other faces, endings or oxygen contents can give very different values."], "caution": "Some of these results are doubtful; see the notes after them.", "substrate": {"formula": "YPtSb", "space_group": "F-43m", "lattice_lengths_A": [6.566, 6.566, 6.566], "face": "(110)", "cells_in_the_ending": 1, "outer_planes_before_relaxing": "YPtSb, YPtSb at 2.3 Å", "on_the_relaxed_bare_face": "each element's outermost atom lies at a depth of 0.0 Å for Sb, 0.1 Å for Y and 0.3 Å for Pt", "hse06_gap_eV": 0.64, "r2scan_rvv10_gap_without_spin_orbit_coupling_eV": 0.53, "spin_orbit_coupling_included": true, "bare_ionisation_energy_eV": 3.64, "bare_electron_affinity_eV": 3.0}, "film": {"formula": "PtIn2", "space_group": "Fm-3m", "lattice_lengths_A": [6.387, 6.387, 6.387], "face": "(110)", "cells_in_the_ending": 1, "outer_planes_before_relaxing": "PtIn₂, PtIn₂ at 2.3 Å", "on_the_relaxed_bare_face": "each element's outermost atom lies at a depth of 0.0 Å for In and 0.1 Å for Pt", "note": "The lattice lengths are the unstrained crystal's, and the bare levels the strained film's.", "bare_work_function_eV": 4.42}, "fit": "1 cell of PtIn₂(110) on 1 of YPtSb(110), with [1-10] along [1-10], in 30.5 Å² and 48 atoms; the film is strained by +2.8% and +2.8% in the plane and −3.6% along its normal", "values": {"electron_barrier_eV": 0.71, "hole_barrier_eV": -0.06, "work_of_separation_J_per_m2": 2.3, "shortest_distance_across_A": 2.74, "interface_dipole_eV": 0.71}, "standard_errors": {"electron_barrier_eV": 0.06, "hole_barrier_eV": 0.06, "interface_dipole_eV": 0.06}, "definitions": {"electron_barrier_eV": "The substrate's conduction edge less the Fermi level.", "hole_barrier_eV": "The Fermi level less the substrate's valence edge.", "work_of_separation_J_per_m2": "The energy to part the interface into two relaxed slabs, with the film still strained.", "shortest_distance_across_A": "The shortest distance between an atom of the substrate and one of the film.", "interface_dipole_eV": "How far joining raises the film's levels against the substrate's, from where a common vacuum level puts them.", "standard_errors": "Rough allowances for tied endings, a field in a slab, charge in r²SCAN's bands or a semimetal's gap on the k-mesh. They aren't statistical, and leave out the method's own error."}, "search": ["the learned potential PET-MAD, with D3's dispersion, relaxed 32 placings, and has a work of separation of 2.32 J/m² for this one", "YPtSb ends, before relaxing and in one cell of its face, in YPtSb, YPtSb at 2.3 Å", "PtIn₂ ends, before relaxing and in one cell of its face, in PtIn₂, PtIn₂ at 2.3 Å"], "other_endings": [], "bonding": "shortest distance across 2.74 Å (Pt–Sb, the film's atom first); contacts within 1.17 times their covalent radii and 0.7 Å of both atoms' shortest: Pt–Sb 3.3 per nm² at 2.74 Å, In–Pt 6.6 per nm² at 2.75–2.84 Å, Pt–Y 3.3 per nm² at 2.84 Å, In–Y 6.6 per nm² at 3.24 Å", "structure": {"cell_A": [[4.643, 0.0, 0.0], [0.0, 6.566, 0.0], [0.0, 0.0, 48.0]], "symbols": "Y Pt Sb Y Pt Sb Y Pt Sb Y Pt Sb Y Pt Sb Y Pt Sb Y Pt Sb Y Pt Sb Y Pt Sb Y Pt Sb Pt In In Pt In In Pt In In Pt In In Pt In In Pt In In", "substrate_atoms": 30, "positions_from_the_learned_potential_A": [[2.32, 3.27, 7.06], [0.0, 4.96, 7.25], [2.32, 6.56, 6.96], [0.0, 0.02, 9.38], [2.32, 1.68, 9.36], [4.64, 3.27, 9.39], [2.32, 3.28, 11.7], [0.0, 4.92, 11.7], [2.32, 0.0, 11.7], [0.0, 6.57, 14.02], [2.32, 1.64, 14.02], [0.0, 3.28, 14.02], [2.32, 3.28, 16.34], [0.0, 4.92, 16.34], [2.32, 0.0, 16.34], [0.0, 0.0, 18.67], [2.32, 1.64, 18.67], [0.0, 3.28, 18.67], [2.32, 3.28, 20.99], [0.0, 4.92, 20.99], [2.32, 6.57, 20.99], [0.0, 0.0, 23.31], [2.32, 1.64, 23.31], [0.0, 3.28, 23.31], [2.32, 3.28, 25.62], [4.64, 4.92, 25.62], [2.32, 0.01, 25.62], [0.01, 0.01, 27.91], [2.32, 1.68, 28.02], [0.0, 3.28, 27.91], [2.33, 1.57, 40.95], [0.01, 0.06, 41.04], [0.01, 3.08, 41.04], [0.01, 4.85, 38.93], [2.33, 3.29, 38.87], [2.33, 6.42, 38.87], [2.33, 1.58, 36.72], [0.01, 6.56, 36.72], [0.01, 3.16, 36.71], [0.01, 4.87, 34.56], [2.33, 3.3, 34.57], [2.33, 6.43, 34.55], [2.33, 1.57, 32.43], [0.01, 6.51, 32.33], [0.01, 3.11, 32.42], [0.0, 4.81, 30.18], [2.33, 3.26, 30.24], [2.33, 6.46, 30.22]], "relaxed_positions_A": [[2.32, 3.27, 7.06], [0.0, 4.96, 7.25], [2.32, 6.56, 6.96], [0.0, 0.02, 9.38], [2.32, 1.68, 9.36], [4.64, 3.27, 9.39], [2.32, 3.28, 11.7], [0.0, 4.92, 11.7], [2.32, 0.0, 11.7], [0.0, 6.57, 14.02], [2.32, 1.64, 14.02], [0.0, 3.28, 14.02], [2.32, 3.28, 16.34], [0.0, 4.92, 16.34], [2.32, 0.0, 16.34], [0.0, 0.0, 18.67], [2.32, 1.64, 18.67], [0.0, 3.28, 18.67], [2.32, 3.28, 20.99], [0.0, 4.92, 20.99], [2.32, 6.57, 20.99], [0.0, 0.0, 23.31], [2.32, 1.64, 23.31], [0.0, 3.28, 23.31], [2.32, 3.28, 25.63], [4.64, 4.92, 25.62], [2.32, 0.01, 25.64], [0.0, -0.01, 27.96], [2.32, 1.66, 28.01], [0.0, 3.26, 27.92], [2.33, 1.54, 40.97], [0.0, 0.02, 41.06], [0.0, 3.05, 41.05], [0.0, 4.82, 38.95], [2.33, 3.25, 38.89], [2.32, 6.39, 38.88], [2.32, 1.54, 36.73], [0.0, 6.52, 36.73], [0.0, 3.13, 36.73], [0.0, 4.83, 34.57], [2.32, 3.25, 34.6], [2.32, 6.39, 34.57], [2.32, 1.53, 32.43], [0.0, 6.48, 32.34], [0.0, 3.09, 32.46], [0.0, 4.8, 30.18], [2.32, 3.23, 30.27], [2.32, 6.44, 30.22]], "largest_force_eV_per_A": 0.007}, "notes_on_the_results": {"warnings": ["A negative barrier's size isn't reliable, since the edges were corrected after the charge had settled, and the k-mesh misses the band's extremum. It means that there is little or no barrier, and that the other is about the gap."]}, "run_times": ["structure search with the learned potential PET-MAD and D3 (48 atoms): 84 s on 16 vCPUs (Intel Xeon).", "r²SCAN+rVV10 potentials and edges of a bulk crystal in our DFT code (3 atoms): 6 s on 16 vCPUs (AMD EPYC).", "HSE06 band edges of a bulk crystal in our DFT code (3 atoms): 9 s on 16 vCPUs (AMD EPYC).", "r²SCAN+rVV10 relaxation of a slab in our DFT code, 3 runs (18 to 48 atoms): 35 to 251 s each on 16 vCPUs (Intel Xeon).", "r²SCAN+rVV10 single point of a slab in our DFT code, 3 runs (18 to 48 atoms): 47 to 219 s each on 16 vCPUs (Intel Xeon)."]}